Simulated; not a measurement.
{"property": "nucleation of a metal on a surface: a small cluster, flat against heaped", "metal": "Zn", "atoms": 5, "substrate": "bare θ-TaN(0001), ending in Ta", "series": ["Zn clusters on bare θ-TaN(0001), ending in Ta, by the number of atoms", "Clusters of 5 atoms on bare θ-TaN(0001), ending in Ta, by the metal", "Clusters of 5 Zn atoms, by the substrate"], "slab": "The slab was cut from the bulk crystal, with 7 atomic layers, and Ta outermost on both sides. The lowest 3 are held at the bulk's places. Its cell has 84 atoms. θ-TaN has the structure of WC, and isn't the usual hexagonal phase, ε. Barrier films are mostly cubic or amorphous.", "method": "Plane-wave PAW DFT, with a dipole correction, a 3×3 k-mesh and 0.15 eV of Gaussian smearing, from which the energies are extrapolated to none. PBEsol (cutoff 510 eV) chose the structures. r²SCAN+rVV10 (510 eV) and RPBE (510 eV) relaxed those again wherever they give a value, with no wider search. All are on r²SCAN+rVV10's lattice. In the DFT code each final energy had a search for lower electronic states with collinear spins, which doesn't try every magnetic order. There is no spin–orbit, zero-point or thermal term, and no vibrations were calculated. The free atom is in each method's lowest state, which needn't be the real atom's.", "search": "The learned potentials PET-MAD-S v1.6.0 and PET-OMat-S v1.0.0 (with D3) and a third one relaxed 510 random, grown and altered starts, and any that split or came within 4.3 Å of its periodic image was dropped. PBEsol at 450 eV on a 2×2 k-mesh shifted off Γ began to relax 16 of their low structures, and went on with 8, of which 3 had the full settings. A potential also chose some of the relaxations' steps, but every structure here ends on DFT's own forces (at most 0.06 eV/Å, or 0.08 in the other relaxed methods).", "definitions": "A cluster is heaped if an atom sits on top of others, or stands over 1.2 Å above one and clearly further from the slab, so an upright one counts. Any other is called flat, and can be tilted, puckered or even three-dimensional. Either may be a saddle. One under which a bond of the slab has parted counts apart, as reacted. Reactions, alloying and defects weren't searched for. But for their difference, the energies are of the lower of flat and heaped, and a positive binding is a gain.", "known_errors": "This method missed our own marks against measurements. In r²SCAN+rVV10, dimers' binding on metals had a median error of 47% (0.09 eV; always guessing the measured median gives 34%), too strong in 6 of 14, with the right sign in 10 of 11 changes over 0.1 eV. Lone atoms' binding, nearly all on metals, had a median error of 26% (0.53 eV; always guessing the measured median gives 15%), too strong in 21 of 26, with the right sign in 48 of 62 changes over 0.1 eV. Whether the flat cluster of six is the lower gave the observed wetting in 50 of 59 pairs, and wrongly said 'wets' in 9 and 'does not wet' in 0, while guessing that metals alone are wetted gets 50. No nitride, silica or passivated face was among these. A search of twice the effort from another seed, on 25 random pairs of this sort, ended over 0.1 eV lower for 8 of 129 structures and as much higher for 1 (by at most 1.2 eV, or 11% of that one's binding against free atoms). It found 6 forms that the first hadn't, and missed 3. With a denser mesh (and a metal one layer thicker) or a wider sheet, the binding per atom of 12 clusters of four against free atoms moved by at most 0.09 eV (2%). Heaped less flat moved by at most 0.11 eV (10% of its mean size), but for one case whose new search missed the lowest heap, by 2.0 eV.", "doubts": ["Some of these results are doubtful; see the notes after them."], "energies_eV": {"binding per atom, against lone adatoms": {"PBEsol": 0.05, "r²SCAN+rVV10": -0.01, "RPBE": -0.05}, "binding of the last atom, against a lone adatom": {"PBEsol": 0.23, "r²SCAN+rVV10": 0.14, "RPBE": -0.06}, "energy per atom over the bulk metal": {"PBEsol": -0.53, "r²SCAN+rVV10": -0.57, "RPBE": -0.61}, "binding per atom, against free atoms": {"PBEsol": 2.12, "r²SCAN+rVV10": 2.26, "RPBE": 1.35}, "binding against two clusters, of 3 and 2 atoms": {"PBEsol": 0.3, "r²SCAN+rVV10": 0.14, "RPBE": -0.03}}, "agreement_on_the_sign": {"binding per atom, against lone adatoms": "the methods disagree"}, "forms_not_found": {"heaped": "Of the heaped structures that PBEsol followed, 1 came too near its periodic image and 4 became flat."}, "structures_in_PBEsol": {"surface_cell_ang": [[10.15, 0.0], [-5.07, 8.79]], "flat": {"shape": "planar", "raised_atoms": 0, "distances_between_neighbours_ang": [2.59, 2.6, 2.63, 2.65, 2.84, 2.88], "each_atom's_nearest_in_the_slab_ang": ["Ta 2.53, Ta 2.82, Ta 2.83", "Ta 2.69, Ta 2.71, Ta 2.80", "Ta 2.66, Ta 2.73, Ta 2.87", "Ta 2.67, Ta 2.76, Ta 2.88", "Ta 2.64, Ta 2.65"], "heights_over_the_clean_slab's_highest_atom_but_H_ang": [2.11, 2.14, 2.16, 2.16, 2.17], "largest_move_of_a_slab_atom_but_H_ang": 0.05, "bader_charge_e": -1.06, "atoms'_Hirshfeld_moments_muB": [0.0, 0.0, 0.0, 0.0, 0.0], "moment_of_the_cell_muB": 0.0, "work_function_eV": 4.25, "binding_within_the_cluster_lifted_off_and_frozen_eV": 0.96, "binding_of_that_frozen_cluster_to_the_slab_eV": 9.63, "distance_to_its_periodic_image_ang": 4.5, "atoms_from_its_middle_ang": ["Zn 3.40 1.88 -0.04", "Zn -2.12 -2.40 -0.01", "Zn -2.03 0.25 0.01", "Zn 0.15 -1.16 0.02", "Zn 0.60 1.43 0.02"], "nearest_slab_atoms_ang": ["Ta 2.03 1.88 -2.16", "Ta -0.50 0.41 -2.16", "Ta -0.48 -2.57 -2.16", "Ta -3.07 -1.07 -2.15", "Ta -3.03 -3.98 -2.13", "Ta 4.59 0.41 -2.13", "Ta 4.61 3.36 -2.13", "Ta -3.02 1.89 -2.13", "Ta 2.06 -1.05 -2.13", "Ta -0.50 3.34 -2.13"]}}, "lone_adatom": {"binding_against_the_free_atom_eV": {"PBEsol": 2.07, "r²SCAN+rVV10": 2.26, "RPBE": 1.4}, "in_PBEsol": {"each_atom's_nearest_in_the_slab_ang": ["Ta 2.66, Ta 2.67, Ta 2.67"], "heights_over_the_clean_slab's_highest_atom_but_H_ang": [2.03], "largest_move_of_a_slab_atom_but_H_ang": 0.04, "bader_charge_e": -0.19, "atoms'_Hirshfeld_moments_muB": [0.0], "moment_of_the_cell_muB": 0.0, "work_function_eV": 4.66}}, "free_atom's_unpaired_electrons": {"PBEsol": 0.0, "r²SCAN+rVV10": 0.0, "RPBE": 0.0}, "bulk_metal_cohesive_energy_eV": {"PBEsol": 1.58, "r²SCAN+rVV10": 1.69, "RPBE": 0.74}, "clean_slab_in_PBEsol": {"work_function_eV": 5.13}, "other_runs": "Those of the lone adatom, the clean slab and the other references are in this pair's record of two atoms, and each smaller cluster's in its own.", "notes_on_the_results": {"doubts": ["With 4 and 5 Zn a learned potential gave a lower structure that came too near its periodic image, such as an endless chain, so a larger cell may hold a lower and longer shape.", "The program questioned the state or energy of the flat cluster of 4 in r²SCAN+rVV10 (unconfirmed_state), the heaped cluster of 4 in r²SCAN+rVV10 (unconfirmed_state) and the clean slab in r²SCAN+rVV10 (lower_energy_magnetic_state, unconfirmed_state).", "The clean slab is magnetic in r²SCAN+rVV10, which may be an artefact, and the energies there include whatever of that magnetism the metal quenches."]}, "run_times": ["relaxations with a learned potential, and not DFT, 5 runs (89 atoms): 1 to 18 s each on one shared H100.", "search for a cluster's structures on the learned potential PET-MAD-S v1.6.0 (89 atoms): 487 s on 8 vCPUs (Intel Xeon).", "search for a cluster's structures on the learned potential PET-OMat-S v1.0.0 (89 atoms): 328 s on 8 vCPUs (Intel Xeon).", "PBEsol points of a first look at a cluster, in the DFT code, 6 runs (89 atoms): 96 to 288 s each on 8 vCPUs (AMD EPYC 9755, Intel Xeon).", "PBEsol points of a first look at a cluster (first steps chosen on PET-OMat-S v1.0.0, corrected to them), in the DFT code, 4 runs (89 atoms): 79 to 149 s each on 8 vCPUs (AMD EPYC, AMD EPYC 9755).", "PBEsol points of a first look at a cluster (first steps chosen on PET-MAD-S v1.6.0, corrected to them), in the DFT code, 6 runs (89 atoms): 105 to 182 s each on 8 vCPUs (AMD EPYC 9755, Intel Xeon).", "PBEsol points that relax a cluster, in the DFT code, 5 runs (89 atoms): 88 to 126 s each on 8 vCPUs (AMD EPYC, Intel Xeon).", "PBEsol points that relax a cluster, with the search for lower states, in the DFT code, 4 runs (89 atoms): 607 to 1,685 s each on 16 vCPUs (AMD EPYC, Intel Xeon).", "PBEsol points that relax a cluster (first steps chosen on PET-OMat-S v1.0.0, corrected to them), in the DFT code, 2 runs (89 atoms): 406 to 705 s each on 8 vCPUs (AMD EPYC, Intel Xeon).", "r²SCAN+rVV10 points that relax a cluster, with the search for lower states, in the DFT code (89 atoms): 2,770 s on 16 vCPUs (AMD EPYC).", "RPBE points that relax a cluster, with the search for lower states, in the DFT code (89 atoms): 766 s on 16 vCPUs (AMD EPYC).", "PBEsol single points of a cluster lifted off its slab, with the search for lower states, in the DFT code (5 atoms): 13 s on 8 vCPUs (AMD EPYC 9755)."]}